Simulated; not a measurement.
{"formula": "Ti2Ni12P7", "space_group": "P-6", "property": "orbital make-up of the electronic states", "method": {"name": "r²SCAN, with Löwdin's projections of the states", "program": "our DFT code", "known_error": "In our tests on 61 crystals, our DFT code and VASP agreed within 0.05 eV on a centre and 1 point on a share nine times in ten, but another choice of orbitals often changes a share by 10 to 60% of itself, and typically moves a centre by 0.1 eV, or by 0.3 for an early metal's d and 0.7 for a metal's p."}, "notes": ["Our DFT code projects the states on free atoms' orbitals, made orthogonal by Löwdin's method, and our own script averages over energy, so counts and shares are approximate.", "A shell's centre is the mean energy of the middle 80% of its filled states, over all its element's atoms, and its marks are the means around their 10% and 90% points. Its count includes its share of the bonds, so a formally empty shell has one too.", "Energies are from the Fermi level, and states are counted down to −12 eV, or −17 for Ti 3d and P 3p. A shell may have gaps between its marks, so its centre is a mean and needn't be a level. Weight in a distant band can pull a mark far out, and the centre too.", "Densities of states are of both spins, and are converged to about 5%, except beside narrow peaks and in dips. Those at the Fermi level are averaged over about 0.1 eV, so beside a steep edge they take in its tail.", "The rest of the states lies in shells that aren't named, such as most elements' outer s, or in no orbital, as between the atoms. Most metals' empty p shells aren't projected on, so their neighbours' counts and shares take in part of that weight."], "values": {"filled_shells": {"Ti 3d": {"electrons_per_atom": 3.0, "centre_eV": -2.21, "lower_mark_eV": -6.7, "upper_mark_eV": -0.2}, "Ni 3d": {"electrons_per_atom": 8.8, "centre_eV": -2.66, "lower_mark_eV": -5.0, "upper_mark_eV": -1.0}, "P 3p": {"electrons_per_atom": 3.9, "centre_eV": -5.77, "lower_mark_eV": -7.8, "upper_mark_eV": -2.2}}, "states_at_the_fermi_level_per_eV_per_atom": 0.4, "mean_states_per_eV_per_atom_in_ranges_from_the_fermi_level": {"−1.5 to 0 eV": 0.75, "−0.3 to 0 eV": 0.7, "0 to 0.3 eV": 0.32, "0 to 1.5 eV": 0.5}, "shares_at_the_fermi_level_percent": {"Ni 3d": 54, "Ti 3d": 26, "P 3p": 15, "the rest": 5}, "states_at_the_fermi_level_per_eV_per_atom_of_its_element": {"Ti 3d": 1.08, "Ni 3d": 0.37, "P 3p": 0.18}}, "structure": {"cell": {"a": 8.909, "c": 3.475}, "sites": [["Ti", "1a", 0, 0, 0], ["Ti", "1d", "1/3", "2/3", 0.5], ["Ni", "3j", 0.0992, 0.3952, 0], ["Ni", "3j", 0.3897, 0.2176, 0], ["Ni", "3k", 0.0557, 0.7709, 0.5], ["Ni", "3k", 0.535, 0.1129, 0.5], ["P", "1e", "2/3", "1/3", 0], ["P", "3j", 0.0869, 0.6287, 0], ["P", "3k", 0.2492, 0.0434, 0.5]], "relaxed_in": "r²SCAN", "starting_structure": "a guess, made by putting other elements into another crystal's structure, and relaxing or resizing it with learned potentials"}, "ground_state": {"method": "r²SCAN", "program": "our DFT code", "energy_above_hull_meV_per_atom": 0, "magnetic_order": "none"}, "notes_on_the_results": {"notes": ["Within 1.5 eV of the Fermi level the density of states, per eV and atom and averaged over about 0.1 eV, is highest (1.50) at −1.00 eV. It stays above half of that from −1.23 to −0.83 eV. Within 1.5 eV of the Fermi level it is lowest (0.30) at +0.10 eV."]}, "run_times": {"this_property": ["Our DFT code, r²SCAN single point with density of states (21 atoms, 250 k-points, 1,539-point k-mesh for the density of states): 66 s on 16 vCPUs (AMD EPYC)."]}}